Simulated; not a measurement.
{"formula": "Ac2O2Se", "space_group": "P-3m1", "property": "effective masses", "method": {"name": "r²SCAN without spin–orbit coupling or phonons, as the bare bands' conductivity masses, averaged over each edge's carriers at 300 K", "program": "The DFT code and BoltzTraP2 26.3.1", "known_error": "In our tests against HSE06 with spin–orbit coupling, r²SCAN's mean masses were 8% off for the electrons of 12 semiconductors and 13% off for the holes of nine, which were mostly too light."}, "notes": ["A carrier's mass is the harmonic mean over directions.", "The distance to the next band is the least at one k-point, among the states within 0.1 eV of the edge.", "Spin–orbit coupling on its heavy atoms can change the masses markedly.", "The remaining notes are on the crystal's structure and ground state.", "The gap in r²SCAN is typically 20 to 30% too narrow, by our tests.", "With spin–orbit coupling a gap in r²SCAN is usually too narrow, so it needn't be nearer the real one than the gap without."], "caution": "The crystal's structure or ground state is in some doubt; see the notes after the results.", "structure": {"cell": {"a": 4.244, "c": 7.423}, "sites": [["Ac", "2d", "1/3", "2/3", 0.2869], ["O", "2d", "1/3", "2/3", 0.6232], ["Se", "1a", 0, 0, 0]], "relaxed_in": "r²SCAN", "starting_structure": "a guess, made by putting other elements into another crystal's structure, and relaxing or resizing it with learned potentials"}, "values": {"electron_mass_mₑ": 0.44, "electron_density_of_states_mass_mₑ": 0.42, "effective_density_of_conduction_states_at_300_K_per_cm3": 6.9e+18, "conduction_bottom_at": "Γ", "distance_to_the_next_conduction_band_eV": 1.85, "hole_mass_mₑ": 1.4, "hole_masses_by_direction_mₑ": {"in the ab plane": 1.1, "along c": 3.5}, "hole_density_of_states_mass_mₑ": 2.9, "effective_density_of_valence_states_at_300_K_per_cm3": 1.2e+20, "valence_top_at": "A", "distance_to_the_next_valence_band_eV": 0.0}, "ground_state": {"method": "r²SCAN", "program": "dft", "energy_above_hull_meV_per_atom": 8, "magnetic_order": "none"}, "notes_on_the_results": {"notes": ["Two bands meet at the valence top, to within 5 meV.", "The remaining notes are on the crystal's structure and ground state.", "The crystal lies 8 meV per atom above another structure of this formula, one from our own calculations in space group I4/mmm."]}, "run_times": {"this_property": ["r²SCAN single point with band energies, 5 runs (5 atoms, 81 k-points): from 4 s (bands at 69 k-points) to 19 s (bands at 320 k-points) on 4 vCPUs (AMD EPYC), summing to 57 s.", "BoltzTraP2, band interpolation and Boltzmann transport (5 atoms, 3 bands, 344 irreducible k-points): 5 s on 4 vCPUs (Intel Xeon).", "Together these used 4.1 vCPU-minutes."]}}